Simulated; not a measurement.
{"material": "P6₃/mmc V₂AlC(0001) on R-3c Ga₂O₃(0001)", "family": "metals on semiconductors and insulators", "design": {"substrate": "Ga2O3 R-3c", "film": "V2AlC", "fit": 1}, "method": "One abrupt interface between two stoichiometric slabs in vacuum, at 0 K, with the film strained to the substrate. Indices are on the axes of each space group's standard setting. Each crystal was relaxed beforehand in r²SCAN+rVV10 in VASP. The learned potential PET-MAD ranked its faces and endings, and with D3 chose the arrangement, and but for magnetic metals and some other magnets set the film's thinning and inner displacements and each slab's far face, which DFT holds as they are. r²SCAN+rVV10 in our DFT code (PAW, 480 eV, dipole correction) relaxed up to 6 Å on each side of the interface, and the same atoms of each slab alone, for up to three pairs of endings. The values are those of the pair with the highest work of separation less the cost of its two cuts, which is the potential's less what the bare slabs gain in DFT. Band edges are those of the unstrained bulk crystals in HSE06, plus any spin–orbit shift from r²SCAN in VASP, lined up by the atoms' potentials in each slab's middle, and followed to the interface along any field there.", "check_against_measurements": {"summary": "The barriers were compared with published measurements on 249 pairs, whatever face was measured and with a pair's two barriers related by its measured gap, and were 0.45 eV off for electrons and 0.53 for holes (root mean square), with the largest misses on wide gaps. Their differences between two substrates under one metal beat predicting none, though for electrons only narrowly without the gaps of over 5 eV, but those between two metals on one substrate didn't: they were 0.44 eV off against 0.38, though 70% of those measured at 0.2 eV or more had the right sign. The works were compared with those of 62 pairs, mostly from liquid drops on ceramics or glass and then raised by 28% (the median by which the solid metals' calculated surface energies exceed their liquids' measured surface tensions), and were 0.76 J/m² too high on average, most of all on nitrides, SiC and diamond, and their differences were worse than predicting none (1.04 against 0.54 J/m²). The dipole is unchecked. Where two metals' barriers were calculated to differ by 0.65 eV or more, the measured difference was typically a third of that, so a ranking of metals is the calculation's, and may not hold in real contacts. The 25 electron barriers that were calculated at 0.6 eV or less, with 1.5 eV or more for holes, were 0.5 eV too low on average. About a fifth of the library was added after this comparison: most of its magnets, ordered alloys and semimetals, every crystal of over 24 atoms, and those with Pr, Nd or a noble gas. Eleven electron barriers with those metals, seven of them Cr's, were then 0.77 eV off, or 0.43 without Cr on BN, which was 2.2 eV too low. Three more were stopped unfinished.", "properties": {"electron barrier": {"bar": "missed, with an error in a change of substrate of 0.63 eV, against a bar of 0.40 and 1.31 for predicting no change", "least_change_taken_as_resolved": "0.65 eV"}, "hole barrier": {"bar": "missed, with an error in a change of substrate of 0.80 eV, against a bar of 0.40 and 1.71 for predicting no change", "least_change_taken_as_resolved": "0.8 eV"}}, "failed": {"a barrier's change between two metals on one substrate": "an error of 0.44 eV, against a bar of 0.40 and 0.38 for predicting no change", "work of separation": "an error in a change of 1.04 J/m², against a bar of 0.45 and 0.54 for predicting no change"}}, "known_limit": "Against measurements of liquid metals on crystals with a gap, this method's works of separation did worse than predicting no change. They are those of ideal, clean faces, and can be many times the measured ones, above all on diamond, SiC and nitrides. Our DFT code often warns that a k-mesh, which is shifted off Γ, lacks the crystal's symmetry. For 107 bulk crystals with that warning, the HSE06 gaps were within 0.1 eV of VASP's. Its effect on the slabs is untested.", "warnings": ["Nothing tests how far the two crystals would react in time, or whether this interface could be grown. Other faces, endings or oxygen contents can give very different values."], "caution": "Some of these results are doubtful; see the notes after them.", "substrate": {"formula": "Ga2O3", "space_group": "R-3c", "lattice_lengths_A": [4.985, 4.985, 13.421], "face": "(0001)", "cells_in_the_ending": 1, "outer_planes_before_relaxing": "Ga, O₃ at 0.8 Å, Ga at 1.6 Å, Ga at 2.2 Å", "on_the_relaxed_bare_face": "each element's outermost atom lies at a depth of 0.0 Å for Ga and 0.1 Å for O", "hse06_gap_eV": 4.63, "r2scan_rvv10_gap_without_spin_orbit_coupling_eV": 3.53, "spin_orbit_coupling_included": true, "bare_ionisation_energy_eV": 7.95, "bare_electron_affinity_eV": 3.31}, "film": {"formula": "V2AlC", "space_group": "P6_3/mmc", "lattice_lengths_A": [2.88, 2.88, 13.097], "face": "(0001)", "cells_in_the_ending": 1, "outer_planes_before_relaxing": "V, C at 1.1 Å, V at 2.3 Å", "on_the_relaxed_bare_face": "each element's outermost atom lies at a depth of 0.0 Å for V, 1.0 Å for C and 4.4 Å for Al", "note": "The lattice lengths are the unstrained crystal's, and the bare levels the strained film's.", "bare_work_function_eV": 4.9}, "fit": "3 cells of V₂AlC(0001) on 1 of Ga₂O₃(0001), with [1-100] along [1-210], in 21.5 Å² and 64 atoms; the film is strained by −0.1% and −0.1% in the plane and +0.0% along its normal", "values": {"electron_barrier_eV": 0.18, "hole_barrier_eV": 4.45, "work_of_separation_J_per_m2": 3.02, "shortest_distance_across_A": 2.25, "interface_dipole_eV": 1.41}, "standard_errors": {"electron_barrier_eV": 0.2, "hole_barrier_eV": 0.2, "interface_dipole_eV": 0.2}, "definitions": {"electron_barrier_eV": "The substrate's conduction edge less the Fermi level.", "hole_barrier_eV": "The Fermi level less the substrate's valence edge.", "work_of_separation_J_per_m2": "The energy to part the interface into two relaxed slabs, with the film still strained.", "shortest_distance_across_A": "The shortest distance between an atom of the substrate and one of the film.", "interface_dipole_eV": "How far joining raises the film's levels against the substrate's, from where a common vacuum level puts them.", "standard_errors": "Rough allowances for tied endings, a field in a slab, charge in r²SCAN's bands or a semimetal's gap on the k-mesh. They aren't statistical, and leave out the method's own error."}, "search": ["the learned potential PET-MAD, with D3's dispersion, relaxed 32 placings of 2 pairs of endings, and has a work of separation of 3.80 J/m² for this one", "Ga₂O₃ ends, before relaxing and in one cell of its face, in Ga, O₃ at 0.8 Å, Ga at 1.6 Å, Ga at 2.2 Å", "V₂AlC ends, before relaxing and in one cell of its face, in V, C at 1.1 Å, V at 2.3 Å"], "other_endings": [], "bonding": "shortest distance across 2.25 Å (V–O, the film's atom first); contacts within 1.17 times their covalent radii and 0.7 Å of both atoms' shortest: V–O 13.9 per nm² at 2.25 Å, V–Ga 13.9 per nm² at 2.51 Å", "structure": {"cell_A": [[4.985, 0.0, 0.0], [-2.493, 4.318, 0.0], [0.0, 0.0, 43.2]], "symbols": "Ga O O O Ga Ga O O O Ga Ga O O O Ga Ga O O O Ga Ga O O O Ga Ga O O O Ga Ga O O O Ga Ga O O O Ga Al V C V Al V C V Al V C V Al V C V Al V C V Al V C V", "substrate_atoms": 40, "positions_from_the_learned_potential_A": [[-0.0, 2.88, 7.1], [1.77, 2.94, 7.23], [1.55, 0.06, 7.23], [4.15, 1.32, 7.24], [2.49, 1.44, 8.12], [4.98, 0.0, 8.48], [3.26, 2.78, 9.47], [0.95, 1.43, 9.47], [3.27, 0.11, 9.47], [-0.0, 2.88, 10.33], [2.49, 1.44, 10.89], [-0.76, 1.57, 11.72], [1.51, 2.88, 11.72], [-0.76, 4.19, 11.72], [2.49, 4.32, 12.55], [-0.0, 2.88, 13.14], [0.76, 1.31, 13.96], [0.98, 4.32, 13.96], [3.25, 3.01, 13.96], [2.49, 1.44, 14.79], [2.49, 4.32, 15.37], [1.74, 0.13, 16.2], [4.01, 1.44, 16.2], [1.74, 2.75, 16.2], [-0.0, 2.88, 17.02], [2.49, 1.44, 17.61], [0.76, 4.19, 18.47], [-1.51, 2.87, 18.47], [0.76, 1.57, 18.47], [0.0, 0.0, 19.23], [0.0, 2.88, 19.84], [1.72, 2.98, 20.73], [-0.94, 4.32, 20.73], [-0.77, 1.34, 20.73], [2.5, 1.44, 21.65], [-2.49, 4.32, 21.99], [3.18, 2.83, 22.97], [0.95, 1.34, 22.97], [3.36, 0.15, 22.97], [0.0, 2.88, 23.29], [2.5, 1.45, 36.1], [3.33, 0.0, 33.89], [-0.83, 1.44, 32.77], [2.49, 1.44, 31.64], [3.32, 0.0, 29.49], [2.49, 1.44, 27.35], [-0.82, 1.46, 26.21], [3.33, 0.03, 25.13], [0.01, 2.88, 36.1], [0.83, 1.44, 33.89], [1.66, 2.88, 32.77], [0.0, 2.88, 31.64], [0.83, 1.44, 29.49], [0.0, 2.88, 27.35], [1.64, 2.88, 26.21], [0.85, 1.42, 25.13], [0.01, 0.01, 36.1], [-1.66, 2.88, 33.89], [1.66, 0.0, 32.77], [0.0, 0.0, 31.64], [-1.66, 2.88, 29.49], [0.0, 0.0, 27.34], [-0.82, 4.3, 26.21], [3.3, 2.87, 25.13]], "relaxed_positions_A": [[-0.0, 2.88, 7.1], [1.77, 2.94, 7.23], [1.55, 0.06, 7.23], [4.15, 1.32, 7.24], [2.49, 1.44, 8.12], [4.98, 0.0, 8.48], [3.26, 2.78, 9.47], [0.95, 1.43, 9.47], [3.27, 0.11, 9.47], [-0.0, 2.88, 10.33], [2.49, 1.44, 10.89], [-0.76, 1.57, 11.72], [1.51, 2.88, 11.72], [-0.76, 4.19, 11.72], [2.49, 4.32, 12.55], [0.0, 2.88, 13.14], [0.76, 1.31, 13.96], [0.98, 4.32, 13.96], [3.25, 3.01, 13.96], [2.49, 1.44, 14.79], [2.49, 4.32, 15.37], [1.74, 0.13, 16.2], [4.01, 1.44, 16.2], [1.74, 2.75, 16.2], [0.0, 2.88, 17.02], [2.49, 1.44, 17.61], [0.76, 4.19, 18.43], [-1.51, 2.88, 18.43], [0.75, 1.57, 18.43], [0.0, -0.0, 19.24], [0.0, 2.88, 19.84], [1.73, 2.98, 20.67], [-0.95, 4.33, 20.67], [-0.78, 1.33, 20.67], [2.49, 1.44, 21.65], [-2.49, 4.32, 21.98], [3.18, 2.82, 22.92], [0.95, 1.34, 22.92], [3.35, 0.15, 22.92], [-0.0, 2.88, 23.32], [2.5, 1.45, 36.14], [3.33, 0.01, 33.94], [-0.83, 1.45, 32.82], [2.5, 1.45, 31.68], [3.33, 0.01, 29.53], [2.49, 1.44, 27.37], [-0.82, 1.46, 26.25], [3.34, 0.04, 25.16], [0.01, 2.89, 36.14], [0.84, 1.45, 33.94], [1.67, 2.89, 32.82], [0.0, 2.89, 31.68], [0.84, 1.45, 29.53], [0.0, 2.88, 27.37], [1.64, 2.88, 26.24], [0.85, 1.41, 25.16], [0.01, 0.01, 36.14], [-1.66, 2.89, 33.94], [1.67, 0.01, 32.82], [0.0, 0.01, 31.68], [-1.66, 2.89, 29.53], [0.0, -0.0, 27.37], [-0.82, 4.3, 26.24], [3.29, 2.87, 25.16]], "largest_force_eV_per_A": 0.071}, "notes_on_the_results": {"warnings": ["The Fermi level has reached r²SCAN's own conduction band, whose carriers hold it back, so the barriers are less sure. The edges are read just behind the relaxed atoms."]}, "run_times": ["structure search with the learned potential PET-MAD and D3 (64 atoms): 147 s on 16 vCPUs (AMD EPYC).", "r²SCAN+rVV10 potentials and edges of a bulk crystal in our DFT code (10 atoms): 5 s on 16 vCPUs (AMD EPYC).", "HSE06 band edges of a bulk crystal in our DFT code (10 atoms): 7 s on 16 vCPUs (AMD EPYC).", "r²SCAN+rVV10 relaxation of a slab in our DFT code, 3 runs (24 to 64 atoms): 26 to 114 s each on 16 vCPUs (AMD EPYC).", "r²SCAN+rVV10 single point of a slab in our DFT code, 3 runs (24 to 64 atoms): 22 to 86 s each on 16 vCPUs (AMD EPYC)."]}